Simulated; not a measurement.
{"series": "Adsorption of the hydrides of Si, P, S and Cl on GaN(0001), with three F for every four top Ga atoms", "what_changes": "the element", "about": "These values are gathered from the members' own records, and the series may have further members that aren't given here. A pair of members is compared in the methods that have both. The methods disagree on it if two put it in opposite orders, each by more than any stated margin, and it's otherwise too close to tell if one is within that margin. Signs are counted likewise. A percentage is null where the mean size is within the margin. Agreement between methods doesn't show that they're right.", "quantities": [{"quantity": "adsorption energy, in eV", "methods_and_checks": ["Plane-wave PAW DFT, with one adsorbate in a periodic slab's cell. A learned potential proposed the poses, r²SCAN+rVV10 relaxed the best, and the other functionals took its lowest structure, which they relaxed again on metals and left as it was elsewhere, so another form may be lower in them. Each value is for the lowest structure found in which the adsorbate stays whole, counted from the clean slab and the free adsorbate, and is negative for binding. A member that reacted in every start, or in effect in its lowest structure, is missing. Reactions weren't searched for and no barrier was calculated, so a member with no remark on a lower product may be only metastable too. Members can also differ in their cell, as each one's coverage shows, and unlike surfaces in their slab's thickness and in how fully they're ended."], "members": [{"member": "SiH4", "note": "1.0 per nm²; H bonded to the surface's Ga at 1.76 Å, with 1 Ga–F bond of the slab opened; the search also met a lower product of a reaction, at -1.35 eV in r²SCAN+rVV10; its class is unchecked against measurements", "r²SCAN+rVV10": -0.77, "rev-vdW-DF2": -0.62, "RPBE-D3": -0.59, "HSE06-D3": -0.8, "ωB97M-V": -0.74}, {"member": "PH3", "note": "1.0 per nm²; P bonded to the surface's Ga at 2.38 Å, with 7 Ga–F bonds of the slab opened; its class is unchecked against measurements", "r²SCAN+rVV10": -1.79, "rev-vdW-DF2": -1.6, "RPBE-D3": -1.76, "HSE06-D3": -2.01, "ωB97M-V": -1.71}, {"member": "H2S", "note": "1.0 per nm²; S bonded to the surface's Ga at 2.37 Å, hydrogen-bonded, with 2 Ga–F bonds of the slab opened; its class is unchecked against measurements", "r²SCAN+rVV10": -1.59, "rev-vdW-DF2": -1.42, "RPBE-D3": -1.46, "HSE06-D3": -1.68, "ωB97M-V": -1.48}, {"member": "HCl", "note": "1.0 per nm²; hydrogen-bonded; the search also met a lower product of a reaction, at -1.53 eV in r²SCAN+rVV10; its class is unchecked against measurements", "r²SCAN+rVV10": -0.2, "rev-vdW-DF2": -0.16, "RPBE-D3": -0.17, "HSE06-D3": -0.21, "ωB97M-V": -0.17}], "agreement": {"margin": 0.05, "all methods": {"on_each_member's_sign": {"agree": 4, "disagree": 0}, "on_each_pair's_order": {"agree": 6, "disagree": 0}}, "rev-vdW-DF2 against r²SCAN+rVV10": {"on_each_member's_sign": {"agree": 4, "disagree": 0}, "on_each_pair's_order": {"agree": 6, "disagree": 0}, "mean_difference": 0.138, "mean_absolute_difference_as_percent_of_the_mean_size": 12.6, "mean_absolute_difference_in_changes_between_members_as_percent_of_their_mean_size": 8.4}, "RPBE-D3 against r²SCAN+rVV10": {"on_each_member's_sign": {"agree": 4, "disagree": 0}, "on_each_pair's_order": {"agree": 6, "disagree": 0}, "mean_difference": 0.0925, "mean_absolute_difference_as_percent_of_the_mean_size": 8.5, "mean_absolute_difference_in_changes_between_members_as_percent_of_their_mean_size": 9.8}, "HSE06-D3 against r²SCAN+rVV10": {"on_each_member's_sign": {"agree": 4, "disagree": 0}, "on_each_pair's_order": {"agree": 6, "disagree": 0}, "mean_difference": -0.0875, "mean_absolute_difference_as_percent_of_the_mean_size": 8.0, "mean_absolute_difference_in_changes_between_members_as_percent_of_their_mean_size": 12.3}, "ωB97M-V against r²SCAN+rVV10": {"on_each_member's_sign": {"agree": 4, "disagree": 0}, "on_each_pair's_order": {"agree": 6, "disagree": 0}, "mean_difference": 0.0625, "mean_absolute_difference_as_percent_of_the_mean_size": 5.7, "mean_absolute_difference_in_changes_between_members_as_percent_of_their_mean_size": 5.2}}}]}